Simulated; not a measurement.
{"formula": "Sc2Te2S2O13", "space_group": "P-1", "property": "Bader charges", "method": {"name": "r²SCAN, with Bader's analysis of the density", "program": "our DFT code", "known_error": "In our tests on over 100 crystals, our DFT code's and VASP's mean charges of an element differed by 0.01 e in the median, and by about 0.3 e at most, in perchlorates, where our DFT code's match a calculation with all the electrons."}, "notes": ["Sites are numbered by element in the order of the structure's list, and are given only where an element's atoms differ by 0.05 e or more.", "A Bader charge is not an oxidation state: in a salt it's usually smaller, and in an alloy it also counts how the atoms share the space.", "Our own script averages the atoms' charges, and gives any maximum of the density on a bond between two like atoms of a non-metal or metalloid to those atoms.", "The values leave out spin–orbit coupling.", "The remaining notes are on the crystal's structure and ground state.", "The gap in r²SCAN is typically 20 to 30% too narrow, by our tests."], "values": {"mean_charges_e": {"Sc": 2.22, "Te": 2.46, "S": 4.13, "O": -1.36}, "charges_of_unlike_sites_e": {"O1": -1.43, "O2": -1.43, "O3": -1.22, "O4": -1.43, "O5": -1.43, "O6": -1.43, "O7": -1.43, "O8": -1.25, "O9": -1.25, "O10": -1.43, "O11": -1.23, "O12": -1.24, "O13": -1.43}, "mean_basin_volumes_Å3": {"Sc": 8.5, "Te": 18.2, "S": 3.3, "O": 15.0}}, "structure": {"cell": {"a": 5.188, "b": 7.993, "c": 12.944, "alpha": 89.32, "beta": 87.74, "gamma": 72.42}, "sites": [["Sc", "2i", 0.0925, 0.2326, 0.3809], ["Sc", "2i", 0.2318, 0.2272, 0.8742], ["Te", "2i", 0.4383, 0.5771, 0.3696], ["Te", "2i", 0.4571, 0.4415, 0.1184], ["S", "2i", 0.1155, 0.0834, 0.1278], ["S", "2i", 0.2681, 0.0746, 0.6206], ["O", "2i", 0.0453, 0.1913, 0.2232], ["O", "2i", 0.1071, 0.9872, 0.894], ["O", "2i", 0.1161, 0.5932, 0.1335], ["O", "2i", 0.1522, 0.9354, 0.5943], ["O", "2i", 0.1447, 0.1645, 0.7171], ["O", "2i", 0.152, 0.2022, 0.044], ["O", "2i", 0.2088, 0.2099, 0.5375], ["O", "2i", 0.2502, 0.5686, 0.5717], ["O", "2i", 0.299, 0.3974, 0.3351], ["O", "2i", 0.369, 0.9409, 0.1406], ["O", "2i", 0.3876, 0.4044, 0.9598], ["O", "2i", 0.4112, 0.418, 0.7694], ["O", "2i", 0.4371, 0.9966, 0.3695]], "relaxed_in": "r²SCAN", "starting_structure": "a guess, made by putting other elements into another crystal's structure, and relaxing or resizing it with learned potentials"}, "ground_state": {"method": "r²SCAN", "program": "our DFT code", "energy_above_hull_meV_per_atom": 0, "magnetic_order": "none"}, "run_times": {"this_property": ["Our DFT code, r²SCAN single point with Bader charges (38 atoms, 96 k-points): 93 s on 16 vCPUs (Intel Xeon)."]}}